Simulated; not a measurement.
{"material": "F-43m ZnS(100) on I-42m Cu₂ZnGeS₄(001)", "family": "junctions of semiconductors and insulators", "design": {"substrate": "Cu2ZnGeS4", "film": "ZnS", "fit": 1}, "method": "One abrupt interface between two stoichiometric slabs in vacuum, at 0 K, with the film strained to the substrate. Indices are on the axes of each space group's standard setting. Each crystal was relaxed beforehand in r²SCAN+rVV10 in VASP. The learned potential PET-MAD ranked its faces and endings, and with D3 chose the arrangement, and but for magnetic metals and some other magnets set the film's thinning and inner displacements and each slab's far face, which DFT holds as they are. r²SCAN+rVV10 in our DFT code (PAW, 480 eV, dipole correction) relaxed up to 6 Å on each side of the interface, and the same atoms of each slab alone, for up to three pairs of endings. The values are those of the pair with the highest work of separation less the cost of its two cuts, which is the potential's less what the bare slabs gain in DFT. Band edges are those of the unstrained bulk crystals in HSE06, plus any spin–orbit shift from r²SCAN in VASP, lined up by the atoms' potentials in each slab's middle, and followed to the interface along any field there.", "check_against_measurements": {"summary": "The valence offsets were compared with published measurements on 103 pairs, whatever face was measured, and the conduction offsets on 40, many of them derived from measured gaps. They were 0.91 and 0.93 eV off (root mean square). Half of the valence offsets were within 0.38 eV, but 19 missed by over 1 eV, and the worst by 3.9 eV. Sorted afterwards, those with a face that is said to be made neutral by a partly filled plane, or with a warning of a field, did no better than predicting no change, and those with a gap of over 6 eV were about 1.2 eV off. The work and the dipole are unchecked. About a fifth of the library was added after this comparison: most of its magnets, ordered alloys and semimetals, every crystal of over 24 atoms, and those with Pr, Nd or a noble gas.", "properties": {"valence offset": {"bar": "missed, with a mean error in a change of 0.92 eV, against a bar of 0.35 and 1.76 for predicting no change", "least_change_taken_as_resolved": "0.95 eV"}, "conduction offset": {"bar": "missed, with a mean error in a change of 0.70 eV, against a bar of 0.35 and 1.42 for predicting no change", "least_change_taken_as_resolved": "0.95 eV"}}}, "warnings": ["Nothing tests how far the two crystals would react in time, or whether this interface could be grown. Other faces, endings or oxygen contents can give very different values."], "caution": "Some of these results are doubtful; see the notes after them.", "substrate": {"formula": "Cu2ZnGeS4", "space_group": "I-42m", "lattice_lengths_A": [5.262, 5.262, 10.58], "face": "(001)", "cells_in_the_ending": 1, "outer_planes_before_relaxing": "Cu, S₂ at 1.3 Å, ZnGe at 2.6 Å (the cut goes through a plane of Cu₂, and leaves it partly filled, with Cu)", "on_the_relaxed_bare_face": "each element's outermost atom lies at a depth of 0.0 Å for Cu, 0.3 Å for S, 1.6 Å for Zn and 1.7 Å for Ge", "hse06_gap_eV": 1.66, "r2scan_rvv10_gap_without_spin_orbit_coupling_eV": 0.8, "spin_orbit_coupling_included": true, "bare_ionisation_energy_eV": 5.41, "bare_electron_affinity_eV": 3.75}, "film": {"formula": "ZnS", "space_group": "F-43m", "lattice_lengths_A": [5.37, 5.37, 5.37], "face": "(100)", "cells_in_the_ending": 2, "outer_planes_before_relaxing": "Zn, S₂ at 1.3 Å, Zn₂ at 2.7 Å", "on_the_relaxed_bare_face": "each element's outermost atom lies at a depth of 0.0 Å for Zn and 0.2 Å for S", "note": "The lattice lengths are the unstrained crystal's, and the bare levels the strained film's.", "hse06_gap_eV": 3.4, "r2scan_rvv10_gap_without_spin_orbit_coupling_eV": 2.7, "spin_orbit_coupling_included": true, "bare_ionisation_energy_eV": 6.25, "bare_electron_affinity_eV": 2.84}, "fit": "2 cells of ZnS(100) on 1 of Cu₂ZnGeS₄(001), with [001] along [100], in 27.7 Å² and 68 atoms; the film is strained by −2.0% and −2.0% in the plane and +2.5% along its normal", "values": {"valence_offset_eV": -0.1, "conduction_offset_eV": 1.64, "work_of_separation_J_per_m2": 1.45, "shortest_distance_across_A": 2.25, "interface_dipole_eV": 0.74, "alignment": "between types I and II, as the two valence edges are nearly level"}, "standard_errors": {}, "definitions": {"valence_offset_eV": "The film's valence edge less the substrate's.", "conduction_offset_eV": "The film's conduction edge less the substrate's.", "work_of_separation_J_per_m2": "The energy to part the interface into two relaxed slabs, with the film still strained.", "shortest_distance_across_A": "The shortest distance between an atom of the substrate and one of the film.", "interface_dipole_eV": "How far joining raises the film's levels against the substrate's, from where a common vacuum level puts them."}, "search": ["the learned potential PET-MAD, with D3's dispersion, relaxed 32 placings of 2 pairs of endings, and has a work of separation of 1.49 J/m² for this one", "Cu₂ZnGeS₄ ends, before relaxing and in one cell of its face, in Cu, S₂ at 1.3 Å, ZnGe at 2.6 Å (the cut goes through a plane of Cu₂, and leaves it partly filled, with Cu)", "ZnS(100) is made neutral by a partly filled outer plane, and ends, before relaxing and in 2 cells of its face, in Zn, S₂ at 1.3 Å, Zn₂ at 2.7 Å"], "other_endings": ["in the same DFT with ZnS ending in S, Zn₂ at 1.3 Å, S₂ at 2.7 Å, which ranks 1.32 J/m² behind: valence offset −2.74 eV, conduction offset −1.00 eV, dipole −0.06 eV and work of separation 0.40 J/m², with a bare ionisation energy of 8.10 eV for ZnS and S–Cu nearest across (its joined cell's furthest atom, of Cu, moved 0.62 Å; less sure, for charge in r²SCAN's own bands)"], "bonding": "shortest distance across 2.25 Å (S–Cu, the film's atom first); contacts within 1.17 times their covalent radii and 0.7 Å of both atoms' shortest: S–Cu 7.2 per nm² at 2.25 Å, Zn–S 7.2 per nm² at 2.40 Å", "structure": {"cell_A": [[5.262, 0.0, 0.0], [0.0, 5.262, 0.0], [0.0, 0.0, 57.6]], "symbols": "Cu S S Zn Ge S S Cu Cu S S Zn Ge S S Cu Cu S S Zn Ge S S Cu Cu S S Zn Ge S S Cu Cu S S Zn Ge S S Cu Zn S S Zn Zn S S Zn Zn S S Zn Zn S S Zn Zn S S Zn Zn S S Zn Zn S S Zn", "substrate_atoms": 40, "positions_from_the_learned_potential_A": [[2.62, 0.0, 7.01], [1.22, 1.54, 7.27], [4.03, 3.74, 7.27], [5.26, 0.0, 8.6], [2.63, 2.63, 8.64], [1.36, 3.93, 10.0], [3.9, 1.35, 10.0], [0.0, 2.63, 11.27], [2.63, 0.0, 11.3], [3.99, 3.99, 12.59], [1.28, 1.28, 12.59], [2.63, 2.63, 13.94], [0.0, 0.0, 13.94], [3.99, 1.28, 15.29], [1.28, 3.99, 15.29], [2.63, 0.0, 16.59], [0.0, 2.63, 16.59], [1.36, 1.36, 17.88], [3.91, 3.91, 17.88], [0.0, 0.0, 19.23], [2.63, 2.63, 19.23], [1.36, 3.91, 20.58], [3.91, 1.36, 20.58], [0.0, 2.63, 21.88], [2.63, 0.0, 21.88], [3.99, 3.99, 23.17], [1.28, 1.28, 23.17], [2.63, 2.63, 24.52], [0.0, 0.0, 24.52], [3.99, 1.28, 25.87], [1.28, 3.99, 25.87], [2.64, 5.26, 27.16], [0.0, 2.63, 27.17], [1.37, 1.35, 28.46], [3.9, 3.9, 28.46], [0.0, 5.26, 29.78], [2.63, 2.62, 29.81], [1.36, 3.92, 31.14], [3.91, 1.33, 31.14], [2.64, 5.25, 32.5], [2.63, 2.62, 50.59], [4.12, 4.1, 50.37], [1.14, 1.13, 50.37], [2.63, 5.25, 48.95], [5.26, 2.62, 48.95], [3.93, 1.31, 47.57], [1.33, 3.92, 47.57], [2.63, 2.62, 46.17], [5.26, 5.25, 46.2], [3.95, 3.93, 44.82], [1.32, 1.3, 44.82], [2.63, 5.25, 43.44], [0.0, 2.62, 43.44], [3.95, 1.3, 42.07], [1.32, 3.93, 42.07], [2.63, 2.62, 40.69], [0.0, 5.25, 40.69], [3.95, 3.93, 39.32], [1.32, 1.3, 39.32], [2.63, 5.25, 37.94], [0.0, 2.62, 37.94], [3.94, 1.31, 36.56], [1.32, 3.93, 36.57], [2.63, 2.62, 35.18], [0.0, 5.25, 35.21], [3.93, 3.98, 33.83], [1.34, 1.26, 33.83], [0.0, 2.62, 32.62]], "relaxed_positions_A": [[2.62, 0.0, 7.01], [1.22, 1.54, 7.27], [4.03, 3.74, 7.27], [5.26, 0.0, 8.6], [2.63, 2.63, 8.64], [1.36, 3.93, 10.0], [3.9, 1.35, 10.0], [0.0, 2.63, 11.27], [2.63, 0.0, 11.3], [3.99, 3.99, 12.59], [1.28, 1.28, 12.59], [2.63, 2.63, 13.94], [0.0, 0.0, 13.94], [3.99, 1.28, 15.29], [1.28, 3.99, 15.29], [2.63, 0.0, 16.59], [0.0, 2.63, 16.59], [1.36, 1.36, 17.88], [3.91, 3.91, 17.88], [0.0, 0.0, 19.23], [2.63, 2.63, 19.23], [1.36, 3.91, 20.58], [3.91, 1.36, 20.58], [0.0, 2.63, 21.88], [2.63, 0.0, 21.88], [3.99, 3.99, 23.17], [1.28, 1.28, 23.17], [2.63, 2.63, 24.52], [0.0, 0.0, 24.52], [3.99, 1.28, 25.87], [1.28, 3.99, 25.87], [2.63, 5.26, 27.16], [0.0, 2.63, 27.17], [1.36, 1.35, 28.46], [3.9, 3.9, 28.46], [0.0, 5.26, 29.79], [2.63, 2.63, 29.82], [1.36, 3.93, 31.15], [3.91, 1.32, 31.14], [2.64, 5.25, 32.49], [2.63, 2.62, 50.6], [4.12, 4.11, 50.38], [1.15, 1.14, 50.37], [2.63, 5.25, 48.95], [5.26, 2.62, 48.95], [3.93, 1.32, 47.57], [1.33, 3.92, 47.57], [2.63, 2.62, 46.18], [5.26, 5.25, 46.2], [3.95, 3.94, 44.83], [1.32, 1.3, 44.83], [2.63, 5.25, 43.45], [0.0, 2.62, 43.45], [3.95, 1.3, 42.07], [1.32, 3.94, 42.07], [2.63, 2.62, 40.7], [0.0, 5.25, 40.7], [3.95, 3.94, 39.32], [1.32, 1.3, 39.32], [2.63, 5.25, 37.95], [0.0, 2.62, 37.95], [3.94, 1.31, 36.58], [1.32, 3.93, 36.58], [2.63, 2.62, 35.18], [0.0, 5.25, 35.22], [3.93, 3.98, 33.82], [1.34, 1.26, 33.82], [0.0, 2.62, 32.64]], "largest_force_eV_per_A": 0.024}, "notes_on_the_results": {"known_limit": "Our DFT code often warns that a k-mesh, which is shifted off Γ, lacks the crystal's symmetry. For 107 bulk crystals with that warning, the HSE06 gaps were within 0.1 eV of VASP's. Its effect on the slabs is untested. ", "warnings": ["Cu₂ZnGeS₄'s bare levels, and so the dipole, are those of its partly filled plane, and may be far from a real surface's. So may the line-up, where the crystals hardly bond.", "ZnS's bare levels, and so the dipole, are those of its partly filled plane, and may be far from a real surface's. So may the line-up, where the crystals hardly bond."]}, "run_times": ["structure search with the learned potential PET-MAD and D3 (68 atoms): 218 s on 16 vCPUs (AMD EPYC).", "r²SCAN+rVV10 potentials and edges of a bulk crystal in our DFT code, 2 runs (2 to 8 atoms): 4 to 7 s each on 16 vCPUs (AMD EPYC).", "HSE06 band edges of a bulk crystal in our DFT code, 2 runs (2 to 8 atoms): 9 to 18 s each on 16 vCPUs (AMD EPYC, Intel Xeon).", "r²SCAN+rVV10 relaxation of a slab in our DFT code, 5 runs (28 to 68 atoms): 21 to 261 s each on 16 vCPUs (AMD EPYC).", "r²SCAN+rVV10 single point of a slab in our DFT code, 5 runs (28 to 68 atoms): 14 to 79 s each on 16 vCPUs (AMD EPYC)."]}